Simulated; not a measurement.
{"material": "Fddd TiSi₂(010) on P4₂/nmc ZrO₂(001)", "family": "metals on semiconductors and insulators", "design": {"substrate": "ZrO2 P4_2/nmc", "film": "TiSi2", "fit": 1}, "method": "One abrupt interface between two stoichiometric slabs in vacuum, at 0 K, with the film strained to the substrate. Indices are on the axes of each space group's standard setting. Each crystal was relaxed beforehand in r²SCAN+rVV10 in VASP. The learned potential PET-MAD ranked its faces and endings, and with D3 chose the arrangement, and but for magnetic metals and some other magnets set the film's thinning and inner displacements and each slab's far face, which DFT holds as they are. r²SCAN+rVV10 in our DFT code (PAW, 480 eV, dipole correction) relaxed up to 6 Å on each side of the interface, and the same atoms of each slab alone, for up to three pairs of endings. The values are those of the pair with the highest work of separation less the cost of its two cuts, which is the potential's less what the bare slabs gain in DFT. Band edges are those of the unstrained bulk crystals in HSE06, plus any spin–orbit shift from r²SCAN in VASP, lined up by the atoms' potentials in each slab's middle, and followed to the interface along any field there.", "check_against_measurements": {"summary": "The barriers were compared with published measurements on 249 pairs, whatever face was measured and with a pair's two barriers related by its measured gap, and were 0.45 eV off for electrons and 0.53 for holes (root mean square), with the largest misses on wide gaps. Their differences between two substrates under one metal beat predicting none, though for electrons only narrowly without the gaps of over 5 eV, but those between two metals on one substrate didn't: they were 0.44 eV off against 0.38, though 70% of those measured at 0.2 eV or more had the right sign. The works were compared with those of 62 pairs, mostly from liquid drops on ceramics or glass and then raised by 28% (the median by which the solid metals' calculated surface energies exceed their liquids' measured surface tensions), and were 0.76 J/m² too high on average, most of all on nitrides, SiC and diamond, and their differences were worse than predicting none (1.04 against 0.54 J/m²). The dipole is unchecked. Where two metals' barriers were calculated to differ by 0.65 eV or more, the measured difference was typically a third of that, so a ranking of metals is the calculation's, and may not hold in real contacts. The 25 electron barriers that were calculated at 0.6 eV or less, with 1.5 eV or more for holes, were 0.5 eV too low on average. About a fifth of the library was added after this comparison: most of its magnets, ordered alloys and semimetals, every crystal of over 24 atoms, and those with Pr, Nd or a noble gas. Eleven electron barriers with those metals, seven of them Cr's, were then 0.77 eV off, or 0.43 without Cr on BN, which was 2.2 eV too low. Three more were stopped unfinished.", "properties": {"electron barrier": {"bar": "missed, with an error in a change of substrate of 0.63 eV, against a bar of 0.40 and 1.31 for predicting no change", "least_change_taken_as_resolved": "0.65 eV"}, "hole barrier": {"bar": "missed, with an error in a change of substrate of 0.80 eV, against a bar of 0.40 and 1.71 for predicting no change", "least_change_taken_as_resolved": "0.8 eV"}}, "failed": {"a barrier's change between two metals on one substrate": "an error of 0.44 eV, against a bar of 0.40 and 0.38 for predicting no change", "work of separation": "an error in a change of 1.04 J/m², against a bar of 0.45 and 0.54 for predicting no change"}}, "known_limit": "Against measurements of liquid metals on crystals with a gap, this method's works of separation did worse than predicting no change. They are those of ideal, clean faces, and can be many times the measured ones, above all on diamond, SiC and nitrides.", "warnings": ["Nothing tests how far the two crystals would react in time, or whether this interface could be grown. Other faces, endings or oxygen contents can give very different values."], "caution": "Some of these results are doubtful; see the notes after them.", "substrate": {"formula": "ZrO2", "space_group": "P4_2/nmc", "lattice_lengths_A": [3.596, 3.596, 5.201], "face": "(001)", "cells_in_the_ending": 1, "outer_planes_before_relaxing": "O, Zr at 1.0 Å, O at 2.1 Å, O at 2.6 Å", "on_the_relaxed_bare_face": "each element's outermost atom lies at a depth of 0.0 Å for O and 0.9 Å for Zr", "hse06_gap_eV": 5.69, "r2scan_rvv10_gap_without_spin_orbit_coupling_eV": 4.58, "spin_orbit_coupling_included": true, "bare_ionisation_energy_eV": 8.9, "bare_electron_affinity_eV": 3.21}, "film": {"formula": "TiSi2", "space_group": "Fddd", "lattice_lengths_A": [4.777, 8.226, 8.508], "face": "(010)", "cells_in_the_ending": 1, "outer_planes_before_relaxing": "Si, Ti at 0.7 Å, Si at 1.4 Å, Si at 2.1 Å", "on_the_relaxed_bare_face": "each element's outermost atom lies at a depth of 0.0 Å for Si and 0.6 Å for Ti", "note": "The lattice lengths are the unstrained crystal's, and the bare levels the strained film's.", "bare_work_function_eV": 4.6}, "fit": "3 cells of TiSi₂(010) on 5 of ZrO₂(001), with [10-1] along [110], in 64.7 Å² and 159 atoms; the film is strained by +4.8% and +1.2% in the plane and −0.6% along its normal", "values": {"electron_barrier_eV": 0.92, "hole_barrier_eV": 4.78, "work_of_separation_J_per_m2": 1.51, "shortest_distance_across_A": 1.72, "interface_dipole_eV": 0.48}, "standard_errors": {}, "definitions": {"electron_barrier_eV": "The substrate's conduction edge less the Fermi level.", "hole_barrier_eV": "The Fermi level less the substrate's valence edge.", "work_of_separation_J_per_m2": "The energy to part the interface into two relaxed slabs, with the film still strained.", "shortest_distance_across_A": "The shortest distance between an atom of the substrate and one of the film.", "interface_dipole_eV": "How far joining raises the film's levels against the substrate's, from where a common vacuum level puts them."}, "search": ["the learned potential PET-MAD, with D3's dispersion, relaxed 32 placings, and has a work of separation of 1.72 J/m² for this one", "ZrO₂ ends, before relaxing and in one cell of its face, in O, Zr at 1.0 Å, O at 2.1 Å, O at 2.6 Å", "TiSi₂ ends, before relaxing and in one cell of its face, in Si, Ti at 0.7 Å, Si at 1.4 Å, Si at 2.1 Å"], "other_endings": [], "bonding": "shortest distance across 1.72 Å (Si–O, the film's atom first); contacts within 1.17 times their covalent radii and 0.7 Å of both atoms' shortest: Si–O 3.1 per nm² at 1.72–1.73 Å, Ti–O 4.6 per nm² at 1.97–2.04 Å, Si–Zr 7.7 per nm² at 2.88–3.30 Å", "structure": {"cell_A": [[3.596, 3.596, 0.0], [-10.788, 7.192, 0.0], [0.0, 0.0, 43.2]], "symbols": "O Zr O O Zr O O Zr O O Zr O O Zr O O Zr O O Zr O O Zr O O Zr O O Zr O O Zr O O Zr O O Zr O O Zr O O Zr O O Zr O O Zr O O Zr O O Zr O O Zr O O Zr O O Zr O O Zr O O Zr O O Zr O O Zr O O Zr O O Zr O O Zr O O Zr O O Zr O O Zr O O Zr O O Zr O O Zr O Si Ti Si Si Ti Si Si Ti Si Si Ti Si Si Ti Si Si Ti Si Si Ti Si Si Ti Si Si Ti Si Si Ti Si Si Ti Si Si Ti Si Si Ti Si Si Ti Si Si Ti Si Si Ti Si Si Ti Si Si Ti Si", "substrate_atoms": 105, "positions_from_the_learned_potential_A": [[-5.41, 7.2, 6.6], [-5.41, 9.0, 7.54], [-7.21, 9.0, 8.48], [-5.41, 7.2, 9.21], [-7.21, 7.19, 10.18], [-7.2, 8.99, 11.19], [-5.4, 7.19, 11.79], [-5.39, 8.99, 12.8], [-7.19, 8.99, 13.85], [-5.39, 7.19, 14.36], [-7.19, 7.19, 15.4], [-7.19, 8.99, 16.45], [-5.39, 7.19, 16.96], [-5.39, 8.99, 18.01], [-7.19, 8.98, 19.08], [-5.4, 7.19, 19.58], [-7.2, 7.25, 20.57], [-7.22, 9.07, 21.67], [-5.43, 7.23, 22.19], [-5.41, 9.07, 23.08], [-7.06, 8.51, 24.15], [-1.82, 3.6, 6.6], [-1.81, 5.4, 7.54], [-3.61, 5.4, 8.48], [-1.81, 3.6, 9.21], [-3.61, 3.6, 10.18], [-3.6, 5.4, 11.19], [-1.8, 3.6, 11.79], [-1.8, 5.39, 12.8], [-3.6, 5.39, 13.85], [-1.8, 3.6, 14.36], [-3.6, 3.6, 15.4], [-3.6, 5.39, 16.45], [-1.8, 3.6, 16.96], [-1.8, 5.39, 18.01], [-3.59, 5.4, 19.1], [-1.84, 3.5, 19.68], [-3.64, 3.5, 20.64], [-3.74, 5.35, 21.68], [-2.28, 3.42, 22.51], [-1.93, 5.34, 23.12], [-3.98, 5.91, 24.41], [-1.82, 7.2, 6.6], [-5.41, 5.4, 7.54], [-7.21, 5.4, 8.48], [-1.81, 7.2, 9.21], [-3.61, 7.19, 10.18], [-7.2, 5.4, 11.19], [-1.8, 7.19, 11.79], [-5.39, 5.39, 12.8], [-7.19, 5.39, 13.85], [-1.8, 7.19, 14.36], [-3.6, 7.19, 15.4], [-7.19, 5.39, 16.45], [-1.8, 7.19, 16.96], [-5.39, 5.39, 18.01], [-7.2, 5.4, 19.08], [-5.4, 3.61, 19.58], [-3.6, 7.17, 20.56], [-7.25, 5.41, 21.63], [-1.98, 7.17, 22.2], [-5.49, 5.38, 23.06], [-7.2, 5.91, 24.14], [-9.01, 7.2, 6.6], [1.78, 1.8, 7.54], [-0.02, 1.81, 8.48], [-9.01, 7.2, 9.21], [3.58, 3.6, 10.18], [-0.01, 1.8, 11.19], [-8.99, 7.19, 11.79], [1.8, 1.8, 12.8], [0.0, 1.8, 13.85], [-8.99, 7.19, 14.36], [0.0, 0.0, 15.4], [0.0, 1.8, 16.45], [-8.99, 7.19, 16.96], [1.8, 1.8, 18.01], [0.01, 1.82, 19.1], [-9.01, 7.21, 19.59], [0.01, 0.08, 20.62], [-0.09, 1.86, 21.74], [-9.02, 7.26, 22.16], [1.81, 1.82, 23.23], [0.08, 1.32, 24.27], [1.78, 3.6, 6.6], [-1.81, 1.8, 7.54], [-0.02, 5.4, 8.48], [1.78, 3.6, 9.21], [-0.02, 3.6, 10.18], [-0.01, 5.4, 11.19], [1.8, 3.6, 11.79], [-1.8, 1.8, 12.8], [-0.0, 5.39, 13.85], [1.8, 3.6, 14.36], [0.0, 3.6, 15.4], [-0.0, 5.39, 16.45], [1.8, 3.6, 16.96], [-1.8, 1.8, 18.01], [-0.01, 5.34, 19.05], [1.83, 3.62, 19.59], [0.04, 3.56, 20.56], [-0.5, 5.27, 21.52], [1.7, 3.65, 22.24], [-1.75, 1.69, 23.43], [-0.13, 5.02, 24.01], [-0.53, 4.53, 36.6], [-1.5, 1.04, 35.97], [0.38, 2.78, 35.24], [-2.06, 3.46, 34.87], [-0.25, 5.26, 34.06], [-1.46, 1.04, 33.26], [0.34, 2.86, 32.74], [-2.05, 3.46, 32.02], [-0.26, 5.25, 31.34], [-1.45, 1.06, 30.69], [0.32, 2.86, 29.99], [-2.08, 3.44, 29.25], [-0.29, 5.26, 28.74], [-1.49, 1.04, 27.95], [-4.37, 4.0, 27.28], [-2.13, 3.4, 26.44], [-0.34, 5.23, 25.95], [1.61, 3.44, 25.63], [-5.32, 5.73, 36.6], [-2.7, 5.83, 35.97], [-4.41, 3.98, 35.24], [-6.85, 4.66, 34.87], [-5.05, 6.46, 34.06], [-2.66, 5.83, 33.26], [-4.45, 4.05, 32.74], [-6.85, 4.66, 32.02], [-5.05, 6.45, 31.34], [-2.65, 5.85, 30.69], [-4.45, 4.06, 30.01], [-6.84, 4.67, 29.34], [-5.03, 6.48, 28.8], [-2.67, 5.85, 27.93], [-5.55, 8.9, 27.05], [-6.81, 4.7, 26.9], [-4.98, 6.41, 26.15], [-2.45, 6.62, 25.47], [-10.12, 6.92, 36.6], [-7.5, 7.03, 35.97], [-5.61, 8.77, 35.24], [-8.05, 9.45, 34.87], [-9.84, 7.66, 34.06], [-7.46, 7.03, 33.26], [-5.65, 8.85, 32.74], [-8.05, 9.45, 32.02], [-9.85, 7.65, 31.34], [-7.45, 7.05, 30.69], [-5.65, 8.86, 29.98], [-8.07, 9.45, 29.35], [-9.82, 7.65, 28.74], [-7.39, 7.08, 27.86], [0.08, 2.92, 27.34], [-7.87, 9.41, 27.0], [-9.96, 7.8, 25.99], [-7.61, 7.23, 25.22]], "relaxed_positions_A": [[-5.41, 7.2, 6.6], [-5.41, 9.0, 7.54], [-7.21, 9.0, 8.48], [-5.41, 7.2, 9.21], [-7.21, 7.19, 10.18], [-7.2, 8.99, 11.19], [-5.4, 7.19, 11.79], [-5.39, 8.99, 12.8], [-7.19, 8.99, 13.85], [-5.39, 7.19, 14.36], [-7.19, 7.19, 15.4], [-7.19, 8.99, 16.45], [-5.39, 7.19, 16.96], [-5.39, 8.99, 18.01], [-7.19, 8.97, 19.03], [-5.42, 7.17, 19.56], [-7.2, 7.25, 20.6], [-7.27, 9.04, 21.6], [-5.39, 7.25, 22.15], [-5.34, 9.05, 23.16], [-7.11, 8.51, 24.03], [-1.82, 3.6, 6.6], [-1.81, 5.4, 7.54], [-3.61, 5.4, 8.48], [-1.81, 3.6, 9.21], [-3.61, 3.6, 10.18], [-3.6, 5.4, 11.19], [-1.8, 3.6, 11.79], [-1.8, 5.39, 12.8], [-3.6, 5.39, 13.85], [-1.8, 3.6, 14.36], [-3.6, 3.6, 15.4], [-3.6, 5.39, 16.45], [-1.8, 3.6, 16.96], [-1.8, 5.39, 18.01], [-3.58, 5.44, 19.03], [-1.86, 3.48, 19.67], [-3.65, 3.46, 20.69], [-3.74, 5.33, 21.62], [-2.27, 3.44, 22.54], [-1.99, 5.36, 23.24], [-3.92, 5.89, 24.24], [-1.82, 7.2, 6.6], [-5.41, 5.4, 7.54], [-7.21, 5.4, 8.48], [-1.81, 7.2, 9.21], [-3.61, 7.19, 10.18], [-7.2, 5.4, 11.19], [-1.8, 7.19, 11.79], [-5.39, 5.39, 12.8], [-7.19, 5.39, 13.85], [-1.8, 7.19, 14.36], [-3.6, 7.19, 15.4], [-7.19, 5.39, 16.45], [-1.8, 7.19, 16.96], [-5.39, 5.39, 18.01], [-7.2, 5.36, 19.03], [-5.38, 3.6, 19.57], [-3.61, 7.15, 20.57], [-7.21, 5.41, 21.59], [-1.97, 7.13, 22.2], [-5.45, 5.37, 23.02], [-7.11, 5.99, 24.1], [-9.01, 7.2, 6.6], [1.78, 1.8, 7.54], [-0.02, 1.81, 8.48], [-9.01, 7.2, 9.21], [3.58, 3.6, 10.18], [-0.01, 1.8, 11.19], [-8.99, 7.19, 11.79], [1.8, 1.8, 12.8], [0.0, 1.8, 13.85], [-8.99, 7.19, 14.36], [0.0, 0.0, 15.4], [0.0, 1.8, 16.45], [-8.99, 7.19, 16.96], [1.8, 1.8, 18.01], [0.01, 1.81, 19.05], [-9.01, 7.2, 19.58], [-0.0, 0.05, 20.63], [-0.09, 1.84, 21.71], [-9.05, 7.19, 22.18], [1.75, 1.79, 23.22], [0.06, 1.29, 24.27], [1.78, 3.6, 6.6], [-1.81, 1.8, 7.54], [-0.02, 5.4, 8.48], [1.78, 3.6, 9.21], [-0.02, 3.6, 10.18], [-0.01, 5.4, 11.19], [1.8, 3.6, 11.79], [-1.8, 1.8, 12.8], [0.0, 5.39, 13.85], [1.8, 3.6, 14.36], [0.0, 3.6, 15.4], [0.0, 5.39, 16.45], [1.8, 3.6, 16.96], [-1.8, 1.8, 18.01], [-0.01, 5.31, 19.02], [1.82, 3.6, 19.57], [0.03, 3.56, 20.57], [-0.47, 5.25, 21.53], [1.69, 3.64, 22.22], [-1.78, 1.67, 23.43], [-0.15, 5.08, 24.03], [-0.41, 4.53, 36.69], [-1.39, 1.04, 36.05], [0.5, 2.78, 35.32], [-1.94, 3.46, 34.95], [-0.13, 5.26, 34.15], [-1.35, 1.04, 33.35], [0.46, 2.86, 32.83], [-1.94, 3.46, 32.1], [-0.14, 5.25, 31.42], [-1.34, 1.06, 30.77], [0.47, 2.84, 30.04], [-1.93, 3.46, 29.32], [-0.15, 5.25, 28.78], [-1.39, 1.02, 28.0], [-4.09, 4.0, 27.38], [-1.95, 3.4, 26.41], [-0.17, 5.23, 25.99], [1.71, 3.41, 25.63], [-5.2, 5.73, 36.69], [-2.59, 5.83, 36.05], [-4.29, 3.98, 35.32], [-6.74, 4.66, 34.95], [-4.93, 6.46, 34.15], [-2.54, 5.83, 33.35], [-4.34, 4.05, 32.83], [-6.73, 4.66, 32.1], [-4.94, 6.45, 31.42], [-2.54, 5.85, 30.77], [-4.33, 4.07, 30.04], [-6.71, 4.7, 29.39], [-4.9, 6.52, 28.76], [-2.5, 5.89, 27.96], [-5.46, 8.86, 26.46], [-6.81, 4.72, 27.0], [-4.72, 6.33, 26.04], [-1.95, 7.1, 25.56], [-10.0, 6.92, 36.69], [-7.38, 7.03, 36.05], [-5.49, 8.77, 35.32], [-7.94, 9.45, 34.95], [-9.72, 7.66, 34.15], [-7.34, 7.03, 33.35], [-5.54, 8.85, 32.83], [-7.93, 9.45, 32.1], [-9.73, 7.65, 31.42], [-7.33, 7.05, 30.77], [-5.52, 8.84, 30.07], [-7.93, 9.42, 29.38], [-9.71, 7.6, 28.75], [-7.29, 7.08, 27.78], [0.22, 2.88, 27.38], [-7.69, 9.46, 27.04], [-9.85, 7.8, 25.97], [-7.55, 7.29, 25.16]], "largest_force_eV_per_A": 0.06}, "notes_on_the_results": {"warnings": ["The joined cell has rearranged, moving an atom of Si in TiSi₂ by 1.4 Å, and another search could end elsewhere."]}, "run_times": ["structure search with the learned potential PET-MAD and D3 (159 atoms): 539 s on 16 vCPUs (AMD EPYC).", "r²SCAN+rVV10 potentials and edges of a bulk crystal in our DFT code (6 atoms): 4 s on 16 vCPUs (AMD EPYC).", "HSE06 band edges of a bulk crystal in our DFT code (6 atoms): 6 s on 16 vCPUs (AMD EPYC).", "r²SCAN+rVV10 relaxation of a slab in our DFT code, 3 runs (54 to 159 atoms): 57 to 748 s each on 16 vCPUs (AMD EPYC, Intel Xeon).", "r²SCAN+rVV10 single point of a slab in our DFT code (159 atoms): 203 s on 60 vCPUs (Intel Xeon).", "r²SCAN+rVV10 single point of a slab in our DFT code, 2 runs (54 to 105 atoms): 36 to 364 s each on 16 vCPUs (AMD EPYC, Intel Xeon)."]}